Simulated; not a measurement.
{"property": "nucleation of a metal on a surface: a small cluster", "metal": "Mg", "atoms": 2, "substrate": "monolayer 1T-SnS₂", "series": ["Mg clusters on monolayer 1T-SnS₂, by the number of atoms", "Clusters of 2 atoms on monolayer 1T-SnS₂, by the metal", "Clusters of 2 Mg atoms, by the substrate"], "slab": "It's one free-standing layer. Its cell has 48 atoms.", "method": "Plane-wave PAW DFT, with a dipole correction, a 2×2 k-mesh and 0.03 eV of Gaussian smearing, from which the energies are extrapolated to none. r²SCAN+rVV10 (cutoff 450 eV) chose the structures. PBEsol (420 eV) and rev-vdW-DF2 (420 eV) relaxed those again wherever they give a value, with no wider search. Each of these has its own lattice constant. HSE06+D3(BJ) (420 eV) gives single points on r²SCAN+rVV10's structures. In the DFT code each final energy had a search for lower electronic states with collinear spins, which doesn't try every magnetic order. There is no spin–orbit, zero-point or thermal term, and no vibrations were calculated. The free atom is in each method's lowest state, which needn't be the real atom's.", "search": "The learned potentials PET-MAD-S v1.6.0 and PET-OMat-S v1.0.0 (with D3) and a third one relaxed 430 random, grown and altered starts, and any that split or came within 4.3 Å of its periodic image was dropped. r²SCAN+rVV10 at 450 eV on a 1×1 k-mesh shifted off Γ began to relax 8 of their low structures, and went on with 2, of which 1 had the full settings. A potential also chose some of the relaxations' steps, but every structure here ends on DFT's own forces (at most 0.06 eV/Å, or 0.08 in the other relaxed methods).", "definitions": "On the learned potentials most of this metal's clusters break bonds of this surface, so flat and heaped ones aren't compared. The energies are of the lowest structure that was met by relaxing clusters onto the surface, and include any reaction, so the binding against free atoms is only a lower bound. A positive binding is a gain.", "known_errors": "This method missed our own marks against measurements. In r²SCAN+rVV10, dimers' binding on metals had a median error of 47% (0.09 eV; always guessing the measured median gives 34%), too strong in 6 of 14, with the right sign in 10 of 11 changes over 0.1 eV. Lone atoms' binding, nearly all on metals, had a median error of 26% (0.53 eV; always guessing the measured median gives 15%), too strong in 21 of 26, with the right sign in 48 of 62 changes over 0.1 eV. Whether the flat cluster of six is the lower gave the observed wetting in 50 of 59 pairs, and wrongly said 'wets' in 9 and 'does not wet' in 0, while guessing that metals alone are wetted gets 50. No nitride, silica or passivated face was among these. A search of twice the effort from another seed, on 5 random pairs of this sort, ended over 0.1 eV lower for 3 of 10 structures and as much higher for 1 (by at most 0.6 eV, or 4% of that one's binding against free atoms).", "doubts": ["Some of these results are doubtful; see the notes after them."], "energies_eV": {"binding per atom, against lone adatoms": {"r²SCAN+rVV10": 0.19, "PBEsol": 0.13, "rev-vdW-DF2": 0.13, "HSE06+D3(BJ)": 0.2}, "energy per atom over the bulk metal": {"r²SCAN+rVV10": -0.73, "PBEsol": -0.68, "rev-vdW-DF2": -0.98}, "binding per atom, against free atoms": {"r²SCAN+rVV10": 2.55, "PBEsol": 2.4, "rev-vdW-DF2": 2.35, "HSE06+D3(BJ)": 2.57}}, "agreement_on_the_sign": {"binding per atom, against lone adatoms": "all 4 methods agree"}, "structures_in_r²SCAN+rVV10": {"surface_cell_ang": [[14.62, 0.0], [7.31, 12.66]], "lowest": {"shape": "a line", "distances_between_neighbours_ang": [3.63], "each_atom's_nearest_in_the_slab_ang": ["S 2.37, S 2.40, S 2.44", "S 2.37, S 2.40, S 2.44"], "heights_over_the_clean_slab's_highest_atom_but_H_ang": [0.52, 0.52], "slab_bonds_parted": {"S–Sn": 2}, "largest_move_of_a_slab_atom_but_H_ang": 0.92, "bader_charge_e": 3.31, "atoms'_Hirshfeld_moments_muB": [0.0, 0.0], "moment_of_the_cell_muB": 0.0, "highest_filled_and_lowest_empty_level_on_the_mesh_from_the_vacuum_eV": [-5.65, -4.77], "binding_within_the_cluster_lifted_off_and_frozen_eV": 0.13, "binding_of_that_frozen_cluster_to_the_slab_eV": 4.97, "distance_to_its_periodic_image_ang": 11.0, "atoms_from_its_middle_ang": ["Mg 0.91 1.57 0.00", "Mg -0.91 -1.57 0.00"], "nearest_slab_atoms_ang": ["S 1.30 -0.75 0.28", "S 2.95 2.79 -0.37", "S -0.94 -3.95 -0.37", "S -2.99 -0.36 -0.37", "S -1.19 2.77 -0.37", "Sn 0.80 1.51 -2.75", "Sn -0.91 -1.45 -2.75"]}}, "states_in_HSE06+D3(BJ)": {"lowest": {"moment_of_the_cell_muB": 0.0, "highest_filled_and_lowest_empty_level_on_the_mesh_from_the_vacuum_eV": [-5.86, -4.55]}, "clean slab": {"band_edges_from_the_vacuum_on_a_3x3_mesh_through_Gamma_eV": [-7.41, -4.94]}}, "lone_adatom": {"binding_against_the_free_atom_eV": {"r²SCAN+rVV10": 2.36, "PBEsol": 2.26, "rev-vdW-DF2": 2.22, "HSE06+D3(BJ)": 2.38}, "in_r²SCAN+rVV10": {"each_atom's_nearest_in_the_slab_ang": ["S 2.42, S 2.42, S 2.42, Sn 2.73"], "heights_over_the_clean_slab's_highest_atom_but_H_ang": [0.52], "largest_move_of_a_slab_atom_but_H_ang": 0.75, "bader_charge_e": 1.66, "atoms'_Hirshfeld_moments_muB": [0.0], "moment_of_the_cell_muB": 0.0, "highest_filled_and_lowest_empty_level_on_the_mesh_from_the_vacuum_eV": [-5.6, -4.85]}}, "free_atom's_unpaired_electrons": {"r²SCAN+rVV10": 0.0, "PBEsol": 0.0, "rev-vdW-DF2": 0.0, "HSE06+D3(BJ)": 0.0}, "bulk_metal_cohesive_energy_eV": {"r²SCAN+rVV10": 1.82, "PBEsol": 1.72, "rev-vdW-DF2": 1.37}, "clean_slab_in_r²SCAN+rVV10": {"band_edges_from_the_vacuum_on_a_3x3_mesh_through_Gamma_eV": [-7.12, -5.16]}, "notes_on_the_results": {"doubts": ["On the learned potentials, bonds of the slab parted under 81% of the clusters of four that were let down on it. Such structures are many, so a lower one may well have been missed, for the lone adatom too."]}, "run_times": ["relaxations with a learned potential, and not DFT, 3 runs (49 to 50 atoms): 7 to 12 s each on one shared H100.", "search for a cluster's structures on the learned potential PET-MAD-S v1.6.0, 2 runs (49 to 50 atoms): 79 to 305 s each on 8 vCPUs (AMD EPYC, Intel Xeon).", "search for a cluster's structures on the learned potential PET-OMat-S v1.0.0, 2 runs (49 to 50 atoms): 59 to 352 s each on 8 vCPUs (AMD EPYC, Intel Xeon).", "r²SCAN+rVV10 points of a first look at a cluster, in the DFT code, 8 runs (49 to 50 atoms): 9 to 17 s each on one H100.", "r²SCAN+rVV10 points of a first look at a cluster (first steps chosen on PET-MAD-S v1.6.0, corrected to them), in the DFT code, 3 runs (49 to 50 atoms): 16 to 18 s each on one H100.", "r²SCAN+rVV10 points of a first look at a cluster (first steps chosen on PET-OMat-S v1.0.0, corrected to them), in the DFT code, 3 runs (49 to 50 atoms): 16 to 18 s each on one H100.", "r²SCAN+rVV10 points that relax a cluster, in the DFT code (50 atoms): 10 s on one H100.", "r²SCAN+rVV10 points that relax a cluster, with the search for lower states, in the DFT code (50 atoms): 15 s on one H100.", "PBEsol points that relax a cluster, with the search for lower states, in the DFT code (50 atoms): 13 s on one H100.", "rev-vdW-DF2 points that relax a cluster, with the search for lower states, in the DFT code (50 atoms): 15 s on one H100.", "HSE06+D3(BJ) single point of a cluster on its slab, with the search for lower states, in the DFT code, 2 runs (49 to 50 atoms): 29 s each on one H100.", "r²SCAN+rVV10 single points of a cluster lifted off its slab, with the search for lower states, in the DFT code (2 atoms): 14 s on one H100.", "r²SCAN+rVV10 scan of a sheet's lattice constant in the DFT code (3 atoms): 14 s on 8 vCPUs (AMD EPYC).", "r²SCAN+rVV10 relaxation of a clean slab (48 atoms): 75 s on 16 vCPUs (AMD EPYC).", "test of whether clusters break a slab's bonds, on the learned potential PET-MAD-S v1.6.0 (52 atoms): 97 s on 4 vCPUs (Intel Xeon).", "test of whether clusters break a slab's bonds, on the learned potential PET-OMat-S v1.0.0 (52 atoms): 99 s on 4 vCPUs (AMD EPYC).", "drawing of a cluster's random starts, 5 runs (49 to 51 atoms): 3 to 4 s each on 4 vCPUs (AMD EPYC, Intel Xeon).", "r²SCAN+rVV10 points that relax a cluster (first steps chosen on PET-MAD-S v1.6.0, corrected to them), in the DFT code (49 atoms): 19 s on one H100.", "r²SCAN+rVV10 points that relax a cluster (first steps chosen on PET-OMat-S v1.0.0, corrected to them), in the DFT code (49 atoms): 18 s on one H100.", "r²SCAN+rVV10 points that relax a cluster, with the search for lower states (first steps chosen on PET-MAD-S v1.6.0, corrected to them), in the DFT code (49 atoms): 25 s on one H100.", "PBEsol scan of a sheet's lattice constant in the DFT code (3 atoms): 15 s on 8 vCPUs (AMD EPYC).", "PBEsol relaxation of a clean slab, 2 runs (48 atoms): 13 to 287 s each on 16 vCPUs (AMD EPYC, Intel Xeon).", "PBEsol points that relax a cluster, with the search for lower states (first steps chosen on PET-MAD-S v1.6.0, corrected to them), in the DFT code (49 atoms): 20 s on one H100.", "rev-vdW-DF2 scan of a sheet's lattice constant in the DFT code (3 atoms): 21 s on 8 vCPUs (AMD EPYC).", "rev-vdW-DF2 relaxation of a clean slab, 2 runs (48 atoms): 18 to 114 s each on 16 vCPUs (AMD EPYC, Intel Xeon 6975P-C).", "rev-vdW-DF2 points that relax a cluster, with the search for lower states (first steps chosen on PET-MAD-S v1.6.0, corrected to them), in the DFT code (49 atoms): 30 s on one H100.", "r²SCAN+rVV10 single point of a clean slab, with the search for lower states, in the DFT code (48 atoms): 62 s on 16 vCPUs (AMD EPYC).", "r²SCAN+rVV10 states of a free atom in the DFT code (1 atoms): 36 s on 8 vCPUs (AMD EPYC).", "r²SCAN+rVV10 relaxation of a bulk metal in the DFT code (2 atoms): 15 s on 8 vCPUs (AMD EPYC).", "r²SCAN+rVV10 single point of a clean slab, for its band edges, in the DFT code (48 atoms): 9 s on one H200.", "PBEsol single point of a clean slab, with the search for lower states, in the DFT code (48 atoms): 36 s on 16 vCPUs (AMD EPYC).", "PBEsol states of a free atom in the DFT code (1 atoms): 6 s on 8 vCPUs (AMD EPYC).", "PBEsol relaxation of a bulk metal in the DFT code (2 atoms): 7 s on 8 vCPUs (AMD EPYC).", "rev-vdW-DF2 single point of a clean slab, with the search for lower states, in the DFT code (48 atoms): 49 s on 16 vCPUs (AMD EPYC).", "rev-vdW-DF2 states of a free atom in the DFT code (1 atoms): 15 s on 8 vCPUs (AMD EPYC).", "rev-vdW-DF2 relaxation of a bulk metal in the DFT code (2 atoms): 13 s on 8 vCPUs (AMD EPYC).", "HSE06+D3(BJ) single point of a clean slab, with the search for lower states, in the DFT code (48 atoms): 22 s on one H200.", "HSE06+D3(BJ) states of a free atom in the DFT code (1 atoms): 37 s on 8 vCPUs (AMD EPYC 9755).", "HSE06+D3(BJ) single point of a clean slab, for its band edges, in the DFT code (48 atoms): 7 s on one H200."]}